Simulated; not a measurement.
{"formula": "SrInNbO5", "space_group": "C2/c", "property": "orbital make-up of the electronic states", "method": {"name": "r²SCAN, with Löwdin's projections of the states", "program": "our DFT code", "known_error": "In our tests on 61 crystals, our DFT code and VASP agreed within 0.05 eV on a centre and 1 point on a share nine times in ten, but another choice of orbitals often changes a share by 10 to 60% of itself, and typically moves a centre by 0.1 eV, or by 0.3 for an early metal's d and 0.7 for a metal's p."}, "notes": ["Our DFT code projects the states on free atoms' orbitals, made orthogonal by Löwdin's method, and our own script averages over energy, so counts and shares are approximate.", "A shell's centre is the mean energy of the middle 80% of its filled states, over all its element's atoms, and its marks are the means around their 10% and 90% points. Its count includes its share of the bonds, so a formally empty shell has one too.", "What a shell has below the lowest energy that is counted, as in the 2s bands of N, O and F, is left out, so its count can be short.", "Energies are from the valence-band top, and states are counted down to −12 eV, or −17 for In 5s. A shell may have gaps between its marks, so its centre is a mean and needn't be a level. Weight in a distant band can pull a mark far out, and the centre too.", "The shares of the highest filled and the lowest empty state are means over any states that are degenerate with them. Those within 0.3 eV can differ, since a flatter band nearby can outweigh that state.", "The rest of the states lies in shells that aren't named, such as most elements' outer s, or in no orbital, as between the atoms. Most metals' empty p shells aren't projected on, so their neighbours' counts and shares take in part of that weight.", "The empty d shell of Sr is projected on for the shares, and not for the counts.", "The d shell of Sr is wide enough to take in part of the neighbours' states, so its weight in the filled states can be too high.", "These states are calculated without spin–orbit coupling, which would split In 5p.", "The remaining notes are on the crystal's structure and ground state.", "In a wide-gap oxide of Ti, V, Nb, Ta, Mo or W, the gap in r²SCAN is typically 0 to 15% below the measured edge of absorption, by our tests."], "structure": {"cell": {"a": 7.104, "b": 9.598, "c": 7.69, "beta": 114.21}, "sites": [["Sr", "4e", 0, 0.3229, 0.25], ["In", "4e", 0, 0.6892, 0.25], ["Nb", "4a", 0, 0, 0], ["O", "4e", 0, 0.0514, 0.25], ["O", "8f", 0.0964, 0.1967, 0.5803], ["O", "8f", 0.2074, 0.4512, 0.9196]], "relaxed_in": "r²SCAN", "starting_structure": "a guess, made by putting other elements into a known structure and scaling its cell"}, "values": {"filled_shells": {"In 5s": {"electrons_per_atom": 0.5, "centre_eV": -4.85, "lower_mark_eV": -5.5, "upper_mark_eV": -2.6}, "In 5p": {"electrons_per_atom": 0.7, "centre_eV": -2.9, "lower_mark_eV": -4.1, "upper_mark_eV": -1.2}, "Nb 4d": {"electrons_per_atom": 2.5, "centre_eV": -3.47, "lower_mark_eV": -4.9, "upper_mark_eV": -2.0}, "O 2p": {"electrons_per_atom": 5.0, "centre_eV": -1.96, "lower_mark_eV": -4.1, "upper_mark_eV": -0.6}}, "shares_within_0.3_eV_of_the_valence_band_top_percent": {"O 2p": 95, "Sr 4d": 1, "Nb 4d": 1, "In 5p": 1, "the rest": 2}, "shares_within_0.3_eV_of_the_conduction_band_bottom_percent": {"Nb 4d": 44, "In 5s": 22, "O 2p": 12, "Sr 4d": 3, "In 5p": 2, "the rest": 17}, "shares_of_the_highest_filled_state_percent": {"O 2p": 97, "Nb 4d": 1, "Sr 4d": 1, "the rest": 2}, "shares_of_the_lowest_empty_state_percent": {"Nb 4d": 35, "In 5s": 27, "O 2p": 9, "Sr 4d": 2, "the rest": 26}}, "ground_state": {"method": "r²SCAN", "program": "our DFT code", "energy_above_hull_meV_per_atom": 120, "magnetic_order": "none"}, "run_times": {"this_property": ["Our DFT code, r²SCAN single point with density of states, 2 runs (16 atoms, 100 k-points, 968-point k-mesh for the density of states): 35 s each on 16 vCPUs (AMD EPYC).", "Of these, the runs added for the analysis of the shells (methods run: r²SCAN) used 9.3 vCPU-minutes.", "Of these, the runs added for the analysis of the band edges (methods run: r²SCAN) used 9.3 vCPU-minutes.", "A calculation may also rest on runs that weren't added for it."]}}